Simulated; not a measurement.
{"what": "One Ar atom of 35 eV hits bare TiN(100), along the normal, as an ion from a plasma would", "aimed_at": "a point 0.1 Å from the highest Ti atom", "series": "Other records change one of the energy, the projectile, the angle, the aim and the surface.", "method": "Born–Oppenheimer dynamics on r²SCAN forces from plane-wave PAW DFT in VASP, at a cutoff of 400 eV, with the PAW files Ti_sv_GW, N_GW_new and Ar_GW, the Γ point, Gaussian smearing of 0.2 eV and no dipole correction. Our script moved the atoms by velocity Verlet, with a varying time step. The slab was relaxed in r²SCAN, to forces of 0.03 eV/Å, and starts at rest, with no thermal or zero-point motion. The Ar arrives as a neutral atom with 35 eV far from the surface, and stands for an ion that has been neutralised on its way in. The atoms at the slab's back are on weak springs, with friction and a mass of at least 16 daltons, so that they take up the shock as a deep solid would. Atoms over 5.3 Å to the side of the first contact have a weaker friction, which takes up what would have spread sideways, unless the projectile has touched them or they're off their sites. Spin-polarised states are tried as atoms come loose, but only for H and for those with two or more unpaired electrons when free, and not always for fast ones, which can be taken out from 1 Å beyond a bond's length. If a trial's state is lower, and the atom or group that gains the moment is loose, that gets the difference back as motion, having been pulled back by too high a state. Otherwise the difference is lost. Whatever comes clear of the slab is taken out of the cell, and its energy is corrected for the rest of its way by calculating it and the slab apart. The run ends 60 fs after the last atom had 1 eV or was on its way out, or at a limit of time or steps. It goes on for up to 510 fs after the hardest collision while a halogen, or a projectile heavier than He, is driven in and most of the energy is potential, since it may then rebound. If a bond has changed, an atom other than H is over 2 Å from its place, or the slab has gained or lost an atom, it's then relaxed with its back held, which is a sudden quench.", "surface": "The slab was cut from the bulk crystal, with 4 atomic layers. The lowest 2 are held at the bulk's places. For this impact it was repeated sideways, to 2.5 times the area and thickened by 2.1 Å of its crystal. The cell is Ti₁₀₀N₁₀₀, over 178 Å², and 8.5 Å thick. Here only 40 atoms count as its back, and the rest are free.", "known_errors": "This is one trajectory, and no yield or mean. The first collision changes smoothly with the aim and the energy, but what leaves and what damage stays can change wholly with a shift of a few tenths of an Å, as a real surface's vibrations would bring. The surface is undamaged, where one under a plasma is soon disordered. The electrons stay in their ground state, so an ion's neutralisation energy and any heating of the electrons are left out. The usual cells' sizes and frictions were tested with the learned potential NEP89 and a ZBL repulsion, on 780 impacts of Ar at 25 to 75 eV on 13 surfaces, against cells of about 800 to 1,500 atoms, which for the amorphous ones were wider but no deeper. The projectile's fate was the same in 97%, and the energy that it kept differed by a mean 0.4% of the impact's. Where either cell lost an atom off its top, both lost as many in about 70%. The counts of broken bonds differed by 28% of their mean. This sort of impact hasn't been checked against measurements.", "depths": "Depths count down from the host's top, which is the highest atom of its own elements in the slab at rest, outside any loose molecule, and are negative above that. Bonds are judged by distance.", "first_atoms_near_the_line_of_flight_in_r²SCAN": [{"atom": "Ti", "depth_Å": 0.18, "off_the_line_by_Å": 0.1, "bonded_to": "5 N", "its_shortest_bond_Å": 1.99, "Bader_charge_e": 1.83}, {"atom": "N", "depth_Å": 2.16, "off_the_line_by_Å": 0.1, "bonded_to": "6 Ti", "its_shortest_bond_Å": 1.99, "Bader_charge_e": -1.83}, {"atom": "Ti", "depth_Å": 4.26, "off_the_line_by_Å": 0.1, "bonded_to": "6 N", "its_shortest_bond_Å": 2.1, "Bader_charge_e": 1.81}, {"atom": "N", "depth_Å": 6.42, "off_the_line_by_Å": 0.1, "bonded_to": "6 Ti", "its_shortest_bond_Å": 2.03, "Bader_charge_e": -1.8}], "outcome_in_r²SCAN": "The Ar is reflected, and keeps 3.54 eV (10.1% of its energy). Nothing else leaves within 471 fs. No bond is left broken or new.", "the_trajectory_in_r²SCAN": {"fs": 471, "steps": 211, "the_projectile's_greatest_depth_Å": -1.02, "its_closest_approaches_Å": {"N": 2.3, "Ti": 1.43}, "what_came_clear": [{"what": "Ar", "through": "the top", "clear_after_fs": 123, "kinetic_energy_far_away_eV": 3.54, "degrees_from_the_normal": 8, "turned_by_degrees": 172, "cost_of_the_rest_of_its_way_when_taken_out_eV": 0.01}], "greatest_kinetic_energy_of_one_of_the_slab's_atoms_eV": {"Ti": {"in_the_trajectory": 20.93, "from_a_head-on_collision_of_two_free_atoms": 34.72}, "N": {"in_the_trajectory": 5.76, "from_a_head-on_collision_of_two_free_atoms": 26.91}}, "where_the_energy_is_at_the_end_eV": {"the_motion_of_all_that_left": 3.54, "the_motion_of_all_that_stayed": 6.06, "potential_energy": 6.55, "taken_up_by_friction": 18.36, "lost_by_the_total's_error": 0.48}, "some_steps": {"columns": ["fs", "the projectile's depth, Å", "its kinetic energy, eV", "its nearest atom, Å", "the slab's kinetic energy, eV", "the potential energy, eV"], "rows": [[1.0, -4.07, 35.03, "Ti 4.25", 0.0, -0.03], [6.0, -3.42, 35.01, "Ti 3.60", 0.0, -0.05], [11.0, -2.77, 34.98, "Ti 2.95", 0.0, -0.02], [16.0, -2.12, 34.26, "Ti 2.30", 0.0, 0.69], [21.2, -1.48, 25.78, "Ti 1.67", 0.36, 8.74], [25.1, -1.13, 7.48, "Ti 1.43", 6.19, 21.49], [37.7, -1.21, 2.19, "N 2.49", 16.61, 16.13], [55.4, -1.86, 3.27, "N 3.02", 12.74, 18.98], [71.8, -2.52, 3.54, "N 3.23", 9.44, 20.69], [88.1, -3.19, 3.59, "N 3.69", 10.94, 17.62], [104.8, -3.87, 3.57, "Ti 4.40", 13.06, 14.87], [119.7, -4.49, 3.56, "Ti 4.62", 16.54, 10.58], [160.6, null, null, null, 12.0, 13.29], [454.2, null, null, null, 5.94, 7.09]]}}, "the_hardest_collision": {"about": "The step with the greatest force on the projectile, before anything had left. Its potential energy counts from the slab at rest and the projectile far away, and is a single point in each method on r²SCAN's structures. ", "fs": 25.1, "depth_Å": -1.13, "nearest_atom": "Ti", "distance_Å": 1.43, "r²SCAN_force_eV_per_Å": 73.3, "the_projectile's_kinetic_energy_eV": 7.48, "potential_energy_eV": {"r²SCAN": 21.49, "r²SCAN+rVV10": 21.29, "PBEsol": 20.5, "RPBE": 21.99}, "the_methods'_spread": "1.49 eV, which is 4% of the impact's energy"}, "starting_structure": {"about": "36 atoms at and beneath the first contact, relaxed in r²SCAN. All places are in Cartesian Å, with x and y from the aim, and z from the host's top. The line of flight crosses x = y = 0 at z = -0.18.", "cell": [[12.673, 4.224, 0.0], [-4.224, 12.673, 0.0], [0.0, 0.0, 22.5]], "atoms": ["N 2.02 -0.03 0.00", "N -0.09 2.08 0.00", "N -0.09 -2.15 0.00", "N -2.21 -0.03 0.00", "N 4.13 2.08 0.00", "N 2.02 4.19 0.00", "N 4.13 -2.15 0.00", "N 2.02 -4.26 0.00", "N -2.21 4.19 0.00", "N -4.32 2.08 0.00", "N -2.21 -4.26 0.00", "Ti -0.09 -0.03 -0.18", "Ti 2.02 2.08 -0.18", "Ti 2.02 -2.15 -0.18", "Ti -2.21 2.08 -0.18", "Ti -2.21 -2.15 -0.18", "Ti 4.13 -0.03 -0.18", "Ti -0.09 4.19 -0.18", "Ti -0.09 -4.26 -0.18", "Ti -4.32 -0.03 -0.18", "N -0.09 -0.03 -2.16", "N 2.02 2.08 -2.16", "N 2.02 -2.15 -2.16", "N -2.21 2.08 -2.16", "N -2.21 -2.15 -2.16", "N 4.13 -0.03 -2.16", "N -0.09 4.19 -2.16", "N -0.09 -4.26 -2.16", "Ti 2.02 -0.03 -2.18", "Ti -0.09 2.08 -2.18", "Ti -0.09 -2.15 -2.18", "Ti -2.21 -0.03 -2.18", "Ti -0.09 -0.03 -4.26", "N 2.02 -0.03 -4.28", "N -0.09 2.08 -4.28", "N -0.09 -2.15 -4.28"]}, "run_times": ["r²SCAN relaxation in VASP, 2 runs (200 atoms): 3,911 to 8,617 s each on 32 vCPUs (AMD EPYC).", "single points of a free atom or molecule in VASP, in several spin states (r²SCAN) (1 atoms): 32 s on 16 vCPUs (AMD EPYC).", "a leg of a r²SCAN trajectory in VASP, 8 runs (201 atoms): 12,154 to 12,622 s each on 32 vCPUs (AMD EPYC, Intel Xeon).", "single points in VASP (r²SCAN, r²SCAN+rVV10, PBEsol, RPBE), 2 runs (200 to 201 atoms): 2,329 to 2,555 s each on 32 vCPUs (AMD EPYC, Intel Xeon).", "single points of a free atom or molecule in VASP, in several spin states (r²SCAN, r²SCAN+rVV10, PBEsol, RPBE) (1 atoms): 54 s on 16 vCPUs (AMD EPYC).", "r²SCAN single point in VASP, with Bader's charges by critic2 (200 atoms): 1,158 s on 32 vCPUs (AMD EPYC)."]}